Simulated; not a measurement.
{"formula": "Sc3Rh3Ge2Si", "space_group": "P-62m", "property": "plasma frequency and Fermi velocity", "method": {"name": "r²SCAN", "program": "The DFT code and BoltzTraP2 26.3.1", "known_error": "In our tests on 28 metals, its plasma frequencies missed the measured ones by 13% in the median and were mostly too high, most of all in the magnets Fe and FeSn, at 1.7 and 2.6 times the measured."}, "notes": ["BoltzTraP2 interpolated the bands from 140 irreducible k-points. The sums over the Fermi surface are at 300 K, without spin–orbit coupling. The plasma frequency is Drude's, unscreened. All electrons are taken to have one mean free path λ, which isn't calculated. Correlations that make electrons heavier are left out."], "caution": "Some of these results are doubtful; see the notes after them.", "structure": {"cell": {"a": 6.683, "c": 3.74}, "sites": [["Sc", "3f", 0.4143, 0, 0], ["Rh", "3g", 0.761, 0, 0.5], ["Ge", "2d", "1/3", "2/3", 0.5], ["Si", "1a", 0, 0, 0]], "relaxed_in": "r²SCAN", "starting_structure": "a guess, made by putting other elements into another crystal's structure, and relaxing or resizing it with learned potentials"}, "values": {"plasma_frequency_eV": 4.17, "rms_fermi_velocity_1e5_m_per_s": 5.65, "resistivity_times_mean_free_path_1e-16_ohm_m2": 17.4, "lowest_plasma_frequency_eV": 1.49, "highest_plasma_frequency_eV": 6.91, "resistivity_times_mean_free_path_along_best_axis_1e-16_ohm_m2": 6.65, "resistivity_times_mean_free_path_along_worst_axis_1e-16_ohm_m2": 92.0}, "ground_state": {"method": "r²SCAN", "program": "dft", "energy_above_hull_meV_per_atom": 0, "magnetic_order": "none"}, "notes_on_the_results": {"notes": ["The plasma frequency is 1.49 eV in the ab plane and 6.91 along c, with a root mean square of 4.17. On their own k-mesh, these sums have 0.34 states per eV and atom at the Fermi level.", "The resistivity times λ is 92.0 × 10⁻¹⁶ Ω m² in the ab plane and 6.65 along c, with a harmonic mean of 17.4.", "Its free electrons move almost only along one direction. Such a metal often opens a gap by a Peierls distortion, which needs a larger cell or less symmetry than the relaxation allows."]}, "run_times": {"this_property": ["r²SCAN single point with band energies, 2 runs (9 atoms, 396 k-points): 18 s (bands at 56 k-points) and 26 s (bands at 140 k-points) on 4 vCPUs (AMD EPYC).", "r²SCAN single point with band energies (9 atoms, 396 k-points, bands at 320 k-points): 19 s on 16 vCPUs (AMD EPYC).", "BoltzTraP2, band interpolation and Boltzmann transport, 2 runs (9 atoms, 6 bands): 4 s (56 irreducible k-points) and 4 s (140 irreducible k-points) on 4 vCPUs (Intel Xeon).", "Together these used 8.5 vCPU-minutes."]}}